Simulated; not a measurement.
{"property": "nucleation of a metal on a surface: a small cluster, flat against heaped", "metal": "Cu", "atoms": 3, "substrate": "Al(111)", "series": ["Cu clusters on Al(111), by the number of atoms", "Clusters of 3 atoms on Al(111), by the metal", "Clusters of 3 Cu atoms, by the substrate"], "slab": "The slab was cut from the bulk crystal, and its lowest 32 atoms are held. Its cell has 64 atoms.", "method": "Plane-wave PAW DFT, with a dipole correction, a 3×3 k-mesh and 0.15 eV of Gaussian smearing, from which the energies are extrapolated to none. r²SCAN+rVV10 (cutoff 450 eV) chose the structures. RPBE (420 eV) and PBEsol (420 eV) relaxed those again wherever they give a value, with no wider search. Each of these has its own lattice constant. In the DFT code each final energy had a search for lower electronic states with collinear spins, which doesn't try every magnetic order. There is no spin–orbit, zero-point or thermal term, and no vibrations were calculated. The free atom is in each method's lowest state, which needn't be the real atom's.", "search": "The learned potentials PET-MAD-S v1.6.0 and PET-OMat-S v1.0.0 (with D3) relaxed 200 random, grown and altered starts, and any that split or came within 4.3 Å of its periodic image was dropped. r²SCAN+rVV10 at 450 eV on a 2×2 k-mesh shifted off Γ began to relax 12 of their low structures, and went on with 8, of which 4 had the full settings. A potential also chose some of the relaxations' steps, but every structure here ends on DFT's own forces (at most 0.06 eV/Å, or 0.08 in the other relaxed methods).", "definitions": "A cluster is heaped if an atom sits on top of others, or stands over 1.2 Å above one and clearly further from the slab, so an upright one counts. Any other is called flat, and can be tilted, puckered or even three-dimensional. Either may be a saddle. One under which a bond of the slab has parted counts apart, as reacted. Reactions, alloying and defects weren't searched for. But for their difference, the energies are of the lower of flat and heaped, and a positive binding is a gain.", "known_errors": "This method missed our own marks against measurements. In r²SCAN+rVV10, dimers' binding on metals had a median error of 47% (0.09 eV; always guessing the measured median gives 34%), too strong in 6 of 14, with the right sign in 10 of 11 changes over 0.1 eV. Lone atoms' binding, nearly all on metals, had a median error of 26% (0.53 eV; always guessing the measured median gives 15%), too strong in 21 of 26, with the right sign in 48 of 62 changes over 0.1 eV. Whether the flat cluster of six is the lower gave the observed wetting in 50 of 59 pairs, and wrongly said 'wets' in 9 and 'does not wet' in 0, while guessing that metals alone are wetted gets 50. No nitride, silica or passivated face was among these. A search of twice the effort from another seed, on 25 random pairs of this sort, ended over 0.1 eV lower for 8 of 129 structures and as much higher for 1 (by at most 1.2 eV, or 11% of that one's binding against free atoms). It found 6 forms that the first hadn't, and missed 3. With a denser mesh (and a metal one layer thicker) or a wider sheet, the binding per atom of 12 clusters of four against free atoms moved by at most 0.09 eV (2%). Heaped less flat moved by at most 0.11 eV (10% of its mean size), but for one case whose new search missed the lowest heap, by 2.0 eV.", "energies_eV": {"heaped less flat, for the whole cluster (positive if flat is lower)": {"r²SCAN+rVV10": 1.32, "RPBE": 1.02}, "binding per atom, against lone adatoms": {"r²SCAN+rVV10": 0.43, "RPBE": 0.29, "PBEsol": 0.4}, "binding of the last atom, against a lone adatom": {"r²SCAN+rVV10": 0.81, "RPBE": 0.55, "PBEsol": 0.74}, "energy per atom over the bulk metal": {"r²SCAN+rVV10": 0.63, "RPBE": 0.3, "PBEsol": 0.52}, "binding per atom, against free atoms": {"r²SCAN+rVV10": 3.51, "RPBE": 2.74, "PBEsol": 3.55}}, "agreement_on_the_sign": {"heaped less flat, for the whole cluster (positive if flat is lower)": "all 2 methods agree", "binding per atom, against lone adatoms": "all 3 methods agree"}, "changes_of_form": ["In PBEsol the heaped cluster became flat."], "structures_in_r²SCAN+rVV10": {"surface_cell_ang": [[11.28, 0.0], [5.64, 9.77]], "flat": {"shape": "planar", "raised_atoms": 0, "distances_between_neighbours_ang": [2.44, 2.44, 2.44], "each_atom's_nearest_in_the_slab_ang": ["Al 2.41, Al 2.41, Al 2.49", "Al 2.41, Al 2.41, Al 2.49", "Al 2.41, Al 2.41, Al 2.49"], "heights_over_the_clean_slab's_highest_atom_but_H_ang": [1.71, 1.71, 1.71], "largest_move_of_a_slab_atom_but_H_ang": 0.16, "atoms'_Hirshfeld_moments_muB": [0.0, 0.0, 0.0], "moment_of_the_cell_muB": 0.0, "work_function_eV": 4.2, "binding_within_the_cluster_lifted_off_and_frozen_eV": 3.76, "binding_of_that_frozen_cluster_to_the_slab_eV": 6.77, "distance_to_its_periodic_image_ang": 8.8, "atoms_from_its_middle_ang": ["Cu 1.22 -0.71 0.00", "Cu 0.00 1.41 0.00", "Cu -1.22 -0.71 0.00"], "nearest_slab_atoms_ang": ["Al -1.53 0.88 -1.79", "Al 0.00 -1.77 -1.79", "Al 1.53 0.88 -1.79", "Al 0.00 3.31 -1.60", "Al 2.87 -1.66 -1.60", "Al -2.87 -1.66 -1.60"]}, "heaped": {"shape": "planar", "raised_atoms": 1, "distances_between_neighbours_ang": [2.31, 2.31, 2.45], "each_atom's_nearest_in_the_slab_ang": ["Al 2.40, Al 2.41, Al 2.44", "Al 2.40, Al 2.41, Al 2.44", "Al 3.98"], "heights_over_the_clean_slab's_highest_atom_but_H_ang": [1.67, 1.67, 3.61], "largest_move_of_a_slab_atom_but_H_ang": 0.21, "atoms'_Hirshfeld_moments_muB": [0.0, 0.0, 0.0], "moment_of_the_cell_muB": 0.0, "work_function_eV": 4.03, "binding_within_the_cluster_lifted_off_and_frozen_eV": 3.94, "binding_of_that_frozen_cluster_to_the_slab_eV": 5.27, "distance_to_its_periodic_image_ang": 8.8, "atoms_from_its_middle_ang": ["Cu 0.70 1.01 -0.65", "Cu -0.53 -1.11 -0.65", "Cu -0.17 0.10 1.29"], "nearest_slab_atoms_ang": ["Al 0.88 -0.51 -2.49", "Al -2.13 -0.44 -2.33", "Al -0.69 2.05 -2.32", "Al 2.22 2.03 -2.26", "Al -0.65 -2.94 -2.25"]}}, "lone_adatom": {"binding_against_the_free_atom_eV": {"r²SCAN+rVV10": 3.08, "RPBE": 2.45, "PBEsol": 3.16}, "in_r²SCAN+rVV10": {"each_atom's_nearest_in_the_slab_ang": ["Al 2.39, Al 2.39, Al 2.39"], "heights_over_the_clean_slab's_highest_atom_but_H_ang": [1.68], "largest_move_of_a_slab_atom_but_H_ang": 0.1, "atoms'_Hirshfeld_moments_muB": [0.0], "moment_of_the_cell_muB": 0.0, "work_function_eV": 4.08}}, "free_atom's_unpaired_electrons": {"r²SCAN+rVV10": 1.0, "RPBE": 1.0, "PBEsol": 1.0}, "bulk_metal_cohesive_energy_eV": {"r²SCAN+rVV10": 4.14, "RPBE": 3.04, "PBEsol": 4.08}, "clean_slab_in_r²SCAN+rVV10": {"work_function_eV": 4.14}, "other_runs": "Those of the lone adatom, the clean slab and the other references are in this pair's record of two atoms, and each smaller cluster's in its own.", "run_times": ["search for a cluster's structures on the learned potential PET-MAD-S v1.6.0 (67 atoms): 445 s on 8 vCPUs (AMD EPYC).", "search for a cluster's structures on the learned potential PET-OMat-S v1.0.0 (67 atoms): 181 s on 8 vCPUs (AMD EPYC).", "r²SCAN+rVV10 points of a first look at a cluster (first steps chosen on PET-MAD-S v1.6.0, corrected to them), in the DFT code, 8 runs (67 atoms): 51 to 113 s each on 8 vCPUs (AMD EPYC, Intel Xeon).", "r²SCAN+rVV10 points of a first look at a cluster (first steps chosen on PET-OMat-S v1.0.0, corrected to them), in the DFT code, 4 runs (67 atoms): 34 to 108 s each on 8 vCPUs (AMD EPYC, Intel Xeon).", "r²SCAN+rVV10 points that relax a cluster (first steps chosen on PET-OMat-S v1.0.0, corrected to them), in the DFT code (67 atoms): 107 s on 8 vCPUs (AMD EPYC).", "r²SCAN+rVV10 points that relax a cluster, with the search for lower states (first steps chosen on PET-MAD-S v1.6.0, corrected to them), in the DFT code, 4 runs (67 atoms): 154 to 474 s each on 16 vCPUs (AMD EPYC, Intel Xeon).", "RPBE points that relax a cluster, with the search for lower states (first steps chosen on PET-MAD-S v1.6.0, corrected to them), in the DFT code, 2 runs (67 atoms): 74 to 75 s each on 16 vCPUs (AMD EPYC).", "PBEsol points that relax a cluster, with the search for lower states (first steps chosen on PET-MAD-S v1.6.0, corrected to them), in the DFT code, 2 runs (67 atoms): 226 to 262 s each on 16 vCPUs (AMD EPYC, Intel Xeon).", "r²SCAN+rVV10 single points of a cluster lifted off its slab, with the search for lower states, in the DFT code, 2 runs (3 atoms): 69 to 73 s each on 8 vCPUs (AMD EPYC, Intel Xeon)."]}